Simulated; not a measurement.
{"formula": "Sr6Bi2O11", "space_group": "P1", "property": "infrared spectrum", "method": {"name": "r²SCAN, from the harmonic vibrations at Γ and the Born charges", "program": "dft", "known_error": "In our tests of r²SCAN on 200 measured infrared and Raman lines of 41 crystals, half of the frequencies were within 1.6% and nine in ten within 7%, soft ones worst, but no intensity was compared with a measurement."}, "notes": ["By symmetry, the optical modes are 111A, seen in both Raman and infrared spectra.", "Only a few kinds of bond are examined in naming a mode's motion, so it may also stretch others.", "The lines are at their harmonic, transverse frequencies. Stability away from Γ wasn't calculated. Intensities are areas, averaged over directions and for a mole of the formula as it's written. A relative one has the largest as 100. Only the main shares of the kinetic energy are given.", "r²SCAN can greatly overstate the polar distortion of a salt of Pb or Bi, and the frequencies and the static permittivity may then be well off.", "The values leave out spin–orbit coupling.", "The remaining notes are on the crystal's structure and ground state.", "The gap in r²SCAN is typically 20 to 30% too narrow, by our tests."], "structure": {"cell": {"a": 6.062, "b": 6.078, "c": 19.614, "alpha": 81.72, "beta": 82.38, "gamma": 60.26}, "sites": [["Sr", "1a", 0, 0, 0], ["Sr", "1a", 0.0226, 0.0851, 0.8166], ["Sr", "1a", 0.1755, 0.2592, 0.4023], ["Sr", "1a", 0.2254, 0.3612, 0.2188], ["Sr", "1a", 0.3082, 0.315, 0.0292], ["Sr", "1a", 0.3824, 0.4451, 0.6904], ["Sr", "1a", 0.4676, 0.5898, 0.5008], ["Sr", "1a", 0.5226, 0.6326, 0.3185], ["Sr", "1a", 0.6603, 0.7204, 0.9012], ["Sr", "1a", 0.6848, 0.801, 0.7186], ["Sr", "1a", 0.8238, 0.8909, 0.5278], ["Sr", "1a", 0.8713, 0.0465, 0.1902], ["Bi", "1a", 0.0212, 0.2485, 0.6094], ["Bi", "1a", 0.3383, 0.4038, 0.8598], ["Bi", "1a", 0.675, 0.6806, 0.1094], ["Bi", "1a", 0.8461, 0.9556, 0.3592], ["O", "1a", 0.0214, 0.6814, 0.1095], ["O", "1a", 0.0381, 0.526, 0.7933], ["O", "1a", 0.0817, 0.678, 0.9272], ["O", "1a", 0.0919, 0.0686, 0.295], ["O", "1a", 0.1524, 0.6894, 0.4186], ["O", "1a", 0.1639, 0.053, 0.5247], ["O", "1a", 0.1839, 0.4853, 0.5822], ["O", "1a", 0.2193, 0.1048, 0.6949], ["O", "1a", 0.231, 0.1444, 0.9131], ["O", "1a", 0.44, 0.6613, 0.8019], ["O", "1a", 0.4773, 0.8223, 0.0237], ["O", "1a", 0.5106, 0.0535, 0.1376], ["O", "1a", 0.5295, 0.212, 0.3041], ["O", "1a", 0.546, 0.5383, 0.1953], ["O", "1a", 0.5988, 0.1208, 0.7951], ["O", "1a", 0.6114, 0.8392, 0.4236], ["O", "1a", 0.6348, 0.2925, 0.9268], ["O", "1a", 0.6765, 0.5943, 0.6102], ["O", "1a", 0.7474, 0.2476, 0.4244], ["O", "1a", 0.7833, 0.0866, 0.635], ["O", "1a", 0.9076, 0.3078, 0.0813], ["O", "1a", 0.9231, 0.6827, 0.291]], "relaxed_in": "r²SCAN", "starting_structure": "a guess, made by putting other elements into another crystal's structure, and relaxing or resizing it with learned potentials"}, "values": {"infrared_active_lines": 111, "strongest_line_cm-1": 281, "its_intensity_km_per_mol": 1595, "total_intensity_km_per_mol": 11129, "highest_polar_longitudinal_frequency_cm-1": 641, "lines": [{"frequency_cm-1": 40, "symmetry": "A", "relative_intensity": 0, "raman_active": true, "kinetic_energy": "Sr 50%, Bi 35%, O 16%"}, {"frequency_cm-1": 42, "symmetry": "A", "relative_intensity": 0, "raman_active": true, "kinetic_energy": "Sr 52%, Bi 33%"}, {"frequency_cm-1": 47, "symmetry": "A", "relative_intensity": 0, "raman_active": true, "kinetic_energy": "Sr 46%, Bi 38%, O 16%"}, {"frequency_cm-1": 49, "symmetry": "A", "relative_intensity": 0, "raman_active": true, "kinetic_energy": "Sr 46%, Bi 39%"}, {"frequency_cm-1": 72, "symmetry": "A", "relative_intensity": 0, "raman_active": true, "kinetic_energy": "Sr 46%, Bi 36%, O 18%"}, {"frequency_cm-1": 75, "symmetry": "A", "relative_intensity": 0, "raman_active": true, "kinetic_energy": "Sr 46%, Bi 36%, O 19%"}, {"frequency_cm-1": 82, "symmetry": "A", "relative_intensity": 0, "raman_active": true, "kinetic_energy": "Sr 55%, Bi 28%, O 17%"}, {"frequency_cm-1": 85, "symmetry": "A", "relative_intensity": 0, "raman_active": true, "kinetic_energy": "Sr 74%, O 16%"}, {"frequency_cm-1": 86, "symmetry": "A", "relative_intensity": 0, "raman_active": true, "kinetic_energy": "Sr 63%, Bi 27%"}, {"frequency_cm-1": 90, "symmetry": "A", "relative_intensity": 0, "raman_active": true, "kinetic_energy": "Sr 72%, Bi 17%"}, {"frequency_cm-1": 92, "symmetry": "A", "relative_intensity": 0, "raman_active": true, "kinetic_energy": "Sr 72%, Bi 20%"}, {"frequency_cm-1": 100, "symmetry": "A", "relative_intensity": 2, "raman_active": true, "kinetic_energy": "Sr 68%, Bi 24%"}, {"frequency_cm-1": 103, "symmetry": "A", "relative_intensity": 0, "raman_active": true, "kinetic_energy": "Sr 60%, Bi 23%, O 17%"}, {"frequency_cm-1": 104, "symmetry": "A", "relative_intensity": 0, "raman_active": true, "kinetic_energy": "Sr 75%, Bi 16%"}, {"frequency_cm-1": 107, "symmetry": "A", "relative_intensity": 1, "raman_active": true, "kinetic_energy": "Sr 73%"}, {"frequency_cm-1": 110, "symmetry": "A", "relative_intensity": 1, "raman_active": true, "kinetic_energy": "Sr 72%, Bi 17%"}, {"frequency_cm-1": 114, "symmetry": "A", "relative_intensity": 0, "raman_active": true, "kinetic_energy": "Sr 58%, Bi 26%, O 16%"}, {"frequency_cm-1": 119, "symmetry": "A", "relative_intensity": 0, "raman_active": true, "kinetic_energy": "Sr 74%"}, {"frequency_cm-1": 120, "symmetry": "A", "relative_intensity": 3, "raman_active": true, "kinetic_energy": "Sr 69%, Bi 17%"}, {"frequency_cm-1": 125, "symmetry": "A", "relative_intensity": 4, "raman_active": true, "kinetic_energy": "Sr 46%, Bi 41%"}, {"frequency_cm-1": 126, "symmetry": "A", "relative_intensity": 3, "raman_active": true, "kinetic_energy": "Sr 63%, O 20%, Bi 17%"}, {"frequency_cm-1": 130, "symmetry": "A", "relative_intensity": 2, "raman_active": true, "kinetic_energy": "Sr 76%"}, {"frequency_cm-1": 131, "symmetry": "A", "relative_intensity": 3, "raman_active": true, "kinetic_energy": "Sr 64%, O 19%, Bi 17%"}, {"frequency_cm-1": 132, "symmetry": "A", "relative_intensity": 1, "raman_active": true, "kinetic_energy": "Sr 72%, O 16%"}, {"frequency_cm-1": 134, "symmetry": "A", "relative_intensity": 6, "raman_active": true, "kinetic_energy": "Sr 76%"}, {"frequency_cm-1": 135, "symmetry": "A", "relative_intensity": 2, "raman_active": true, "kinetic_energy": "Sr 68%, Bi 19%"}, {"frequency_cm-1": 139, "symmetry": "A", "relative_intensity": 2, "raman_active": true, "kinetic_energy": "Sr 70%, O 22%"}, {"frequency_cm-1": 142, "symmetry": "A", "relative_intensity": 0, "raman_active": true, "kinetic_energy": "Sr 87%"}, {"frequency_cm-1": 143, "symmetry": "A", "relative_intensity": 0, "raman_active": true, "kinetic_energy": "Sr 73%, O 20%"}, {"frequency_cm-1": 144, "symmetry": "A", "relative_intensity": 8, "raman_active": true, "kinetic_energy": "Sr 64%, Bi 20%, O 16%"}, {"frequency_cm-1": 147, "symmetry": "A", "relative_intensity": 4, "raman_active": true, "kinetic_energy": "Sr 80%"}, {"frequency_cm-1": 150, "symmetry": "A", "relative_intensity": 1, "raman_active": true, "kinetic_energy": "Sr 72%, Bi 16%"}, {"frequency_cm-1": 152, "symmetry": "A", "relative_intensity": 3, "raman_active": true, "kinetic_energy": "Sr 68%, O 26%"}, {"frequency_cm-1": 154, "symmetry": "A", "relative_intensity": 2, "raman_active": true, "kinetic_energy": "Sr 70%, O 28%"}, {"frequency_cm-1": 157, "symmetry": "A", "relative_intensity": 2, "raman_active": true, "kinetic_energy": "Sr 81%"}, {"frequency_cm-1": 159, "symmetry": "A", "relative_intensity": 1, "raman_active": true, "kinetic_energy": "Sr 55%, O 40%"}, {"frequency_cm-1": 160, "symmetry": "A", "relative_intensity": 2, "raman_active": true, "kinetic_energy": "Sr 70%, O 17%"}, {"frequency_cm-1": 161, "symmetry": "A", "relative_intensity": 4, "raman_active": true, "kinetic_energy": "Sr 72%, O 20%"}, {"frequency_cm-1": 163, "symmetry": "A", "relative_intensity": 7, "raman_active": true, "kinetic_energy": "Sr 69%, O 16%"}, {"frequency_cm-1": 166, "symmetry": "A", "relative_intensity": 2, "raman_active": true, "kinetic_energy": "Sr 58%, O 35%"}, {"frequency_cm-1": 169, "symmetry": "A", "relative_intensity": 4, "raman_active": true, "kinetic_energy": "O 53%, Sr 45%"}, {"frequency_cm-1": 171, "symmetry": "A", "relative_intensity": 5, "raman_active": true, "kinetic_energy": "Sr 56%, O 38%"}, {"frequency_cm-1": 172, "symmetry": "A", "relative_intensity": 5, "raman_active": true, "kinetic_energy": "Sr 67%, O 20%"}, {"frequency_cm-1": 176, "symmetry": "A", "relative_intensity": 1, "raman_active": true, "kinetic_energy": "O 57%, Sr 37%"}, {"frequency_cm-1": 177, "symmetry": "A", "relative_intensity": 6, "raman_active": true, "kinetic_energy": "Sr 82%"}, {"frequency_cm-1": 183, "symmetry": "A", "relative_intensity": 4, "raman_active": true, "kinetic_energy": "O 54%, Sr 37%"}, {"frequency_cm-1": 184, "symmetry": "A", "relative_intensity": 5, "raman_active": true, "kinetic_energy": "Sr 58%, O 32%"}, {"frequency_cm-1": 187, "symmetry": "A", "relative_intensity": 7, "raman_active": true, "kinetic_energy": "Sr 47%, O 42%"}, {"frequency_cm-1": 188, "symmetry": "A", "relative_intensity": 0, "raman_active": true, "kinetic_energy": "O 56%, Sr 39%"}, {"frequency_cm-1": 194, "symmetry": "A", "relative_intensity": 4, "raman_active": true, "kinetic_energy": "Sr 44%, O 44%"}, {"frequency_cm-1": 196, "symmetry": "A", "relative_intensity": 0, "raman_active": true, "kinetic_energy": "O 68%, Sr 25%"}, {"frequency_cm-1": 201, "symmetry": "A", "relative_intensity": 0, "raman_active": true, "kinetic_energy": "Sr 74%, O 24%"}, {"frequency_cm-1": 205, "symmetry": "A", "relative_intensity": 0, "raman_active": true, "kinetic_energy": "O 73%, Sr 19%"}, {"frequency_cm-1": 211, "symmetry": "A", "relative_intensity": 0, "raman_active": true, "kinetic_energy": "O 80%, Sr 17%"}, {"frequency_cm-1": 219, "symmetry": "A", "relative_intensity": 0, "raman_active": true, "kinetic_energy": "O 78%, Sr 16%"}, {"frequency_cm-1": 220, "symmetry": "A", "relative_intensity": 0, "raman_active": true, "kinetic_energy": "O 70%, Sr 23%"}, {"frequency_cm-1": 223, "symmetry": "A", "relative_intensity": 0, "raman_active": true, "kinetic_energy": "Sr 54%, O 30%, Bi 16%"}, {"frequency_cm-1": 234, "symmetry": "A", "relative_intensity": 0, "raman_active": true, "kinetic_energy": "O 90%", "motion": "bends BiO₆ groups"}, {"frequency_cm-1": 244, "symmetry": "A", "relative_intensity": 5, "raman_active": true, "kinetic_energy": "O 92%"}, {"frequency_cm-1": 246, "symmetry": "A", "relative_intensity": 7, "raman_active": true, "kinetic_energy": "O 92%"}, {"frequency_cm-1": 249, "symmetry": "A", "relative_intensity": 10, "raman_active": true, "kinetic_energy": "O 88%"}, {"frequency_cm-1": 252, "symmetry": "A", "relative_intensity": 2, "raman_active": true, "kinetic_energy": "O 89%"}, {"frequency_cm-1": 259, "symmetry": "A", "relative_intensity": 1, "raman_active": true, "kinetic_energy": "O 95%"}, {"frequency_cm-1": 260, "symmetry": "A", "relative_intensity": 0, "raman_active": true, "kinetic_energy": "O 95%"}, {"frequency_cm-1": 264, "symmetry": "A", "relative_intensity": 16, "raman_active": true, "kinetic_energy": "O 88%", "motion": "bends BiO₆ groups"}, {"frequency_cm-1": 269, "symmetry": "A", "relative_intensity": 23, "raman_active": true, "kinetic_energy": "O 85%"}, {"frequency_cm-1": 273, "symmetry": "A", "relative_intensity": 2, "raman_active": true, "kinetic_energy": "O 90%"}, {"frequency_cm-1": 278, "symmetry": "A", "relative_intensity": 7, "raman_active": true, "kinetic_energy": "O 91%"}, {"frequency_cm-1": 281, "symmetry": "A", "relative_intensity": 100, "raman_active": true, "kinetic_energy": "O 85%"}, {"frequency_cm-1": 289, "symmetry": "A", "relative_intensity": 25, "raman_active": true, "kinetic_energy": "O 85%", "motion": "bends BiO₆ groups"}, {"frequency_cm-1": 291, "symmetry": "A", "relative_intensity": 24, "raman_active": true, "kinetic_energy": "O 89%"}, {"frequency_cm-1": 293, "symmetry": "A", "relative_intensity": 22, "raman_active": true, "kinetic_energy": "O 85%", "motion": "bends BiO₆ groups"}, {"frequency_cm-1": 302, "symmetry": "A", "relative_intensity": 48, "raman_active": true, "kinetic_energy": "O 86%"}, {"frequency_cm-1": 303, "symmetry": "A", "relative_intensity": 8, "raman_active": true, "kinetic_energy": "O 86%", "motion": "bends BiO₆ groups"}, {"frequency_cm-1": 310, "symmetry": "A", "relative_intensity": 19, "raman_active": true, "kinetic_energy": "O 86%", "motion": "bends BiO₅ groups"}, {"frequency_cm-1": 314, "symmetry": "A", "relative_intensity": 7, "raman_active": true, "kinetic_energy": "O 89%", "motion": "bends BiO₆ groups"}, {"frequency_cm-1": 337, "symmetry": "A", "relative_intensity": 0, "raman_active": true, "kinetic_energy": "O 99%", "motion": "bends BiO₆ groups"}, {"frequency_cm-1": 339, "symmetry": "A", "relative_intensity": 2, "raman_active": true, "kinetic_energy": "O 98%", "motion": "bends BiO₆ groups"}, {"frequency_cm-1": 344, "symmetry": "A", "relative_intensity": 1, "raman_active": true, "kinetic_energy": "O 99%", "motion": "bends BiO₆ groups"}, {"frequency_cm-1": 346, "symmetry": "A", "relative_intensity": 1, "raman_active": true, "kinetic_energy": "O 99%", "motion": "bends BiO₆ groups"}, {"frequency_cm-1": 351, "symmetry": "A", "relative_intensity": 1, "raman_active": true, "kinetic_energy": "O 97%", "motion": "bends BiO₅ groups"}, {"frequency_cm-1": 351, "symmetry": "A", "relative_intensity": 6, "raman_active": true, "kinetic_energy": "O 97%", "motion": "bends BiO₅ groups"}, {"frequency_cm-1": 355, "symmetry": "A", "relative_intensity": 7, "raman_active": true, "kinetic_energy": "O 97%", "motion": "bends BiO₅ groups"}, {"frequency_cm-1": 356, "symmetry": "A", "relative_intensity": 3, "raman_active": true, "kinetic_energy": "O 95%", "motion": "bends BiO₅ groups"}, {"frequency_cm-1": 387, "symmetry": "A", "relative_intensity": 0, "raman_active": true, "kinetic_energy": "O 95%", "motion": "bends BiO₆ groups"}, {"frequency_cm-1": 388, "symmetry": "A", "relative_intensity": 0, "raman_active": true, "kinetic_energy": "O 94%", "motion": "bends BiO₆ groups"}, {"frequency_cm-1": 393, "symmetry": "A", "relative_intensity": 0, "raman_active": true, "kinetic_energy": "O 95%", "motion": "bends BiO₆ groups"}, {"frequency_cm-1": 426, "symmetry": "A", "relative_intensity": 2, "raman_active": true, "kinetic_energy": "O 97%", "motion": "bends BiO₅ groups"}, {"frequency_cm-1": 428, "symmetry": "A", "relative_intensity": 0, "raman_active": true, "kinetic_energy": "O 98%", "motion": "bends BiO₅ groups"}, {"frequency_cm-1": 454, "symmetry": "A", "relative_intensity": 0, "raman_active": true, "kinetic_energy": "O 99%", "motion": "stretches Bi–O antisymmetrically"}, {"frequency_cm-1": 464, "symmetry": "A", "relative_intensity": 1, "raman_active": true, "kinetic_energy": "O 98%", "motion": "stretches Bi–O antisymmetrically"}, {"frequency_cm-1": 466, "symmetry": "A", "relative_intensity": 8, "raman_active": true, "kinetic_energy": "O 98%", "motion": "stretches Bi–O antisymmetrically"}, {"frequency_cm-1": 466, "symmetry": "A", "relative_intensity": 2, "raman_active": true, "kinetic_energy": "O 98%", "motion": "stretches Bi–O antisymmetrically"}, {"frequency_cm-1": 473, "symmetry": "A", "relative_intensity": 5, "raman_active": true, "kinetic_energy": "O 98%", "motion": "stretches Bi–O antisymmetrically"}, {"frequency_cm-1": 483, "symmetry": "A", "relative_intensity": 18, "raman_active": true, "kinetic_energy": "O 96%", "motion": "stretches Bi–O antisymmetrically"}, {"frequency_cm-1": 495, "symmetry": "A", "relative_intensity": 0, "raman_active": true, "kinetic_energy": "O 99%", "motion": "stretches Bi–O antisymmetrically"}, {"frequency_cm-1": 508, "symmetry": "A", "relative_intensity": 19, "raman_active": true, "kinetic_energy": "O 97%", "motion": "stretches Bi–O antisymmetrically"}, {"frequency_cm-1": 518, "symmetry": "A", "relative_intensity": 48, "raman_active": true, "kinetic_energy": "O 96%", "motion": "stretches Bi–O antisymmetrically"}, {"frequency_cm-1": 519, "symmetry": "A", "relative_intensity": 6, "raman_active": true, "kinetic_energy": "O 96%", "motion": "stretches Bi–O antisymmetrically"}, {"frequency_cm-1": 529, "symmetry": "A", "relative_intensity": 31, "raman_active": true, "kinetic_energy": "O 95%", "motion": "stretches Bi–O antisymmetrically"}, {"frequency_cm-1": 540, "symmetry": "A", "relative_intensity": 17, "raman_active": true, "kinetic_energy": "O 95%", "motion": "stretches Bi–O antisymmetrically"}, {"frequency_cm-1": 542, "symmetry": "A", "relative_intensity": 7, "raman_active": true, "kinetic_energy": "O 97%", "motion": "stretches Bi–O antisymmetrically"}, {"frequency_cm-1": 543, "symmetry": "A", "relative_intensity": 15, "raman_active": true, "kinetic_energy": "O 97%", "motion": "stretches Bi–O"}, {"frequency_cm-1": 566, "symmetry": "A", "relative_intensity": 37, "raman_active": true, "kinetic_energy": "O 95%", "motion": "stretches Bi–O antisymmetrically"}, {"frequency_cm-1": 606, "symmetry": "A", "relative_intensity": 1, "raman_active": true, "kinetic_energy": "O 92%", "motion": "stretches Bi–O antisymmetrically"}, {"frequency_cm-1": 610, "symmetry": "A", "relative_intensity": 0, "raman_active": true, "kinetic_energy": "O 99%", "motion": "stretches Bi–O symmetrically"}, {"frequency_cm-1": 617, "symmetry": "A", "relative_intensity": 0, "raman_active": true, "kinetic_energy": "O 98%", "motion": "stretches Bi–O"}, {"frequency_cm-1": 620, "symmetry": "A", "relative_intensity": 4, "raman_active": true, "kinetic_energy": "O 98%", "motion": "stretches Bi–O"}, {"frequency_cm-1": 625, "symmetry": "A", "relative_intensity": 5, "raman_active": true, "kinetic_energy": "O 92%", "motion": "stretches Bi–O antisymmetrically"}, {"frequency_cm-1": 630, "symmetry": "A", "relative_intensity": 3, "raman_active": true, "kinetic_energy": "O 98%", "motion": "stretches Bi–O"}, {"frequency_cm-1": 636, "symmetry": "A", "relative_intensity": 1, "raman_active": true, "kinetic_energy": "O 91%", "motion": "stretches Bi–O antisymmetrically"}]}, "ground_state": {"method": "r²SCAN", "program": "dft", "energy_above_hull_meV_per_atom": 0, "magnetic_order": "none"}, "notes_on_the_results": {"notes": ["The Born charges, as means over directions and each element's atoms, are 2.52 for Sr, 4.05 for Bi and −2.11 for O. A line's dipole needn't follow from the mean Born charges, since their principal values run from 1.88 to 2.94 for Sr and from −3.00 to −1.49 for O."]}, "run_times": {"this_property": ["r²SCAN DFPT Γ-point phonons, permittivity and Born charges with their ground state (38 atoms, 30 k-points, further k-points of its own for the field's response): 15 min on 16 vCPUs (Intel Xeon)."]}}